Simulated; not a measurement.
{"material": "Fd-3m PrPt₂(111) on Cmcm Al₂TiO₅(010)", "family": "metals on semiconductors and insulators", "design": {"substrate": "Al2TiO5", "film": "PrPt2", "fit": 1}, "method": "One abrupt interface between two stoichiometric slabs in vacuum, at 0 K, with the film strained to the substrate. Indices are on the axes of each space group's standard setting. Each crystal was relaxed beforehand in r²SCAN+rVV10 in VASP. The learned potential PET-MAD ranked its faces and endings, and with D3 chose the arrangement, and but for magnetic metals and some other magnets set the film's thinning and inner displacements and each slab's far face, which DFT holds as they are. r²SCAN+rVV10 in our DFT code (PAW, 480 eV, dipole correction) relaxed up to 6 Å on each side of the interface, and the same atoms of each slab alone, for up to three pairs of endings. The values are those of the pair with the highest work of separation less the cost of its two cuts, which is the potential's less what the bare slabs gain in DFT. Band edges are those of the unstrained bulk crystals in HSE06, plus any spin–orbit shift from r²SCAN in VASP, lined up by the atoms' potentials in each slab's middle, and followed to the interface along any field there.", "check_against_measurements": {"summary": "The barriers were compared with published measurements on 249 pairs, whatever face was measured and with a pair's two barriers related by its measured gap, and were 0.45 eV off for electrons and 0.53 for holes (root mean square), with the largest misses on wide gaps. Their differences between two substrates under one metal beat predicting none, though for electrons only narrowly without the gaps of over 5 eV, but those between two metals on one substrate didn't: they were 0.44 eV off against 0.38, though 70% of those measured at 0.2 eV or more had the right sign. The works were compared with those of 62 pairs, mostly from liquid drops on ceramics or glass and then raised by 28% (the median by which the solid metals' calculated surface energies exceed their liquids' measured surface tensions), and were 0.76 J/m² too high on average, most of all on nitrides, SiC and diamond, and their differences were worse than predicting none (1.04 against 0.54 J/m²). The dipole is unchecked. Where two metals' barriers were calculated to differ by 0.65 eV or more, the measured difference was typically a third of that, so a ranking of metals is the calculation's, and may not hold in real contacts. The 25 electron barriers that were calculated at 0.6 eV or less, with 1.5 eV or more for holes, were 0.5 eV too low on average. About a fifth of the library was added after this comparison: most of its magnets, ordered alloys and semimetals, every crystal of over 24 atoms, and those with Pr, Nd or a noble gas. Eleven electron barriers with those metals, seven of them Cr's, were then 0.77 eV off, or 0.43 without Cr on BN, which was 2.2 eV too low. Three more were stopped unfinished.", "properties": {"electron barrier": {"bar": "missed, with an error in a change of substrate of 0.63 eV, against a bar of 0.40 and 1.31 for predicting no change", "least_change_taken_as_resolved": "0.65 eV"}, "hole barrier": {"bar": "missed, with an error in a change of substrate of 0.80 eV, against a bar of 0.40 and 1.71 for predicting no change", "least_change_taken_as_resolved": "0.8 eV"}}, "failed": {"a barrier's change between two metals on one substrate": "an error of 0.44 eV, against a bar of 0.40 and 0.38 for predicting no change", "work of separation": "an error in a change of 1.04 J/m², against a bar of 0.45 and 0.54 for predicting no change"}}, "known_limit": "Against measurements of liquid metals on crystals with a gap, this method's works of separation did worse than predicting no change. They are those of ideal, clean faces, and can be many times the measured ones, above all on diamond, SiC and nitrides. Our DFT code often warns that a k-mesh, which is shifted off Γ, lacks the crystal's symmetry. For 107 bulk crystals with that warning, the HSE06 gaps were within 0.1 eV of VASP's. Its effect on the slabs is untested.", "warnings": ["The 4f electrons of Pr are held in the core, as for a trivalent atom, by pslibrary's PAW files with an added f projector that was set by agreement with VASP.", "Nothing tests how far the two crystals would react in time, or whether this interface could be grown. Other faces, endings or oxygen contents can give very different values."], "caution": "Some of these results are doubtful; see the notes after them.", "substrate": {"formula": "Al2TiO5", "space_group": "Cmcm", "lattice_lengths_A": [3.59, 9.327, 9.641], "face": "(010)", "cells_in_the_ending": 1, "outer_planes_before_relaxing": "O₂, Al₂ at 0.9 Å, TiO₂ at 1.3 Å, O₂ at 1.9 Å", "on_the_relaxed_bare_face": "each element's outermost atom lies at a depth of 0.0 Å for O, 1.0 Å for Ti and 1.1 Å for Al", "hse06_gap_eV": 4.72, "r2scan_rvv10_gap_without_spin_orbit_coupling_eV": 3.43, "spin_orbit_coupling_included": false, "bare_ionisation_energy_eV": 9.01, "bare_electron_affinity_eV": 4.29}, "film": {"formula": "PrPt2", "space_group": "Fd-3m", "lattice_lengths_A": [7.769, 7.769, 7.769], "face": "(111)", "cells_in_the_ending": 1, "outer_planes_before_relaxing": "Pt, Pr at 0.6 Å, Pt₃ at 2.2 Å", "on_the_relaxed_bare_face": "each element's outermost atom lies at a depth of 0.0 Å for Pt and 0.4 Å for Pr", "note": "The lattice lengths are the unstrained crystal's, and the bare levels the strained film's.", "bare_work_function_eV": 4.0}, "fit": "4 cells of PrPt₂(111) on 3 of Al₂TiO₅(010), with [1-21] along [001], in 103.8 Å² and 264 atoms; the film is strained by +1.3% and −2.0% in the plane and +0.5% along its normal", "values": {"electron_barrier_eV": 0.5, "hole_barrier_eV": 4.23, "work_of_separation_J_per_m2": 1.49, "shortest_distance_across_A": 2.09, "interface_dipole_eV": -0.79}, "standard_errors": {"electron_barrier_eV": 0.2, "hole_barrier_eV": 0.2, "interface_dipole_eV": 0.2}, "definitions": {"electron_barrier_eV": "The substrate's conduction edge less the Fermi level.", "hole_barrier_eV": "The Fermi level less the substrate's valence edge.", "work_of_separation_J_per_m2": "The energy to part the interface into two relaxed slabs, with the film still strained.", "shortest_distance_across_A": "The shortest distance between an atom of the substrate and one of the film.", "interface_dipole_eV": "How far joining raises the film's levels against the substrate's, from where a common vacuum level puts them.", "standard_errors": "Rough allowances for tied endings, a field in a slab, charge in r²SCAN's bands or a semimetal's gap on the k-mesh. They aren't statistical, and leave out the method's own error."}, "search": ["the learned potential PET-MAD, with D3's dispersion, relaxed 30 placings of 3 pairs of endings, and has a work of separation of 1.83 J/m² for this one", "Al₂TiO₅ ends, before relaxing and in one cell of its face, in O₂, Al₂ at 0.9 Å, TiO₂ at 1.3 Å, O₂ at 1.9 Å", "PrPt₂ ends, before relaxing and in one cell of its face, in Pt, Pr at 0.6 Å, Pt₃ at 2.2 Å", "the potential has no spin, and was given La in place of Pr"], "other_endings": ["in the same DFT with PrPt₂ ending in Pr, Pt at 0.6 Å, Pr at 1.1 Å, Pt₃ at 2.8 Å, which ranks 0.15 J/m² behind: electron barrier 0.44 eV, hole barrier 4.28 eV, dipole −1.15 eV and work of separation 1.49 J/m², with a bare work function of 3.58 eV for PrPt₂ and Pt–O nearest across (its joined cell's furthest atom, of Pr, moved 1.51 Å; less sure, for charge in r²SCAN's own bands and a rearranged joined cell)", "in the same DFT with PrPt₂ ending in Pr, Pt₃ at 1.7 Å, which ranks 0.37 J/m² behind: electron barrier 0.37 eV, hole barrier 4.35 eV, dipole −2.17 eV and work of separation 1.13 J/m², with a bare work function of 2.49 eV for PrPt₂ and Pr–O nearest across (its joined cell's furthest atom, of Pr, moved 1.32 Å; less sure, for charge in r²SCAN's own bands and a rearranged joined cell)"], "bonding": "shortest distance across 2.09 Å (Pt–O, the film's atom first); contacts within 1.17 times their covalent radii and 0.7 Å of both atoms' shortest: Pt–O 1.9 per nm² at 2.09–2.19 Å, Pr–O 7.7 per nm² at 2.31–2.90 Å, Pt–Al 1.9 per nm² at 2.51–2.64 Å, Pr–Al 1.0 per nm² at 3.05 Å", "structure": {"cell_A": [[0.0, 9.641, 0.0], [-10.77, 0.0, 0.0], [0.0, 0.0, 46.08]], "symbols": "O O Al Al Ti O O O O O O Ti Al Al O O O O Al Al Ti O O O O O O Ti Al Al O O O O Al Al Ti O O O O O O Ti Al Al O O O O Al Al Ti O O O O O O Ti Al Al O O O O Al Al Ti O O O O O O Ti Al Al O O O O Al Al Ti O O O O O O Ti Al Al O O O O Al Al Ti O O O O O O Ti Al Al O O O O Al Al Ti O O O O O O Ti Al Al O O O O Al Al Ti O O O O O O Ti Al Al O O O O Al Al Ti O O O O O O Ti Al Al O O O O Al Al Ti O O O O O O Ti Al Al O O O O Al Al Ti O O O O O O Ti Al Al O O Pr Pt Pt Pt Pr Pt Pr Pt Pt Pt Pr Pt Pr Pt Pt Pt Pr Pt Pr Pt Pt Pt Pr Pt Pr Pt Pt Pt Pr Pt Pr Pt Pt Pt Pr Pt Pr Pt Pt Pt Pr Pt Pr Pt Pt Pt Pr Pt Pr Pt Pt Pt Pr Pt Pr Pt Pt Pt Pr Pt Pr Pt Pt Pt Pr Pt Pr Pt Pt Pt Pr Pt", "substrate_atoms": 192, "positions_from_the_learned_potential_A": [[-3.59, 3.85, 6.91], [-3.59, 0.97, 6.91], [-3.59, 9.21, 7.99], [-3.59, 5.26, 7.98], [-7.18, 2.41, 7.93], [-5.39, 5.52, 8.18], [-5.39, 8.95, 8.18], [-7.18, 7.23, 8.63], [-5.39, 2.41, 8.87], [-3.59, 4.2, 9.49], [-3.59, 0.62, 9.49], [-5.39, 7.23, 9.45], [-5.39, 0.65, 9.86], [-5.39, 4.17, 9.86], [-5.39, 5.93, 10.72], [-5.39, 8.53, 10.73], [-5.39, 3.68, 11.6], [-5.39, 1.14, 11.6], [-5.39, 9.1, 12.47], [-5.39, 5.36, 12.47], [-5.39, 2.41, 12.89], [-7.18, 5.46, 12.91], [-7.18, 9.0, 12.91], [-5.39, 7.23, 13.35], [-7.18, 2.41, 13.64], [-5.39, 4.18, 14.08], [-5.39, 0.64, 14.08], [-7.18, 7.23, 14.1], [-7.18, 0.54, 14.52], [-7.18, 4.28, 14.52], [-7.18, 5.95, 15.41], [-7.18, 8.51, 15.41], [-3.59, 3.69, 16.24], [-3.59, 1.13, 16.24], [-3.59, 9.1, 17.14], [-3.59, 5.36, 17.14], [-7.18, 2.41, 17.55], [-5.39, 5.46, 17.57], [-5.39, 9.0, 17.57], [-7.18, 7.23, 18.01], [-5.39, 2.41, 18.3], [-3.59, 4.18, 18.74], [-3.59, 0.64, 18.74], [-5.39, 7.23, 18.76], [-5.39, 0.54, 19.18], [-5.39, 4.28, 19.18], [-5.36, 5.97, 20.1], [-5.4, 8.51, 20.09], [-5.39, 3.76, 20.95], [-5.39, 1.11, 20.92], [-5.38, 9.04, 21.81], [-5.38, 5.45, 21.82], [-5.39, 2.42, 22.13], [-7.15, 5.5, 22.29], [-7.18, 9.02, 22.27], [-5.38, 7.25, 22.84], [-3.57, 2.4, 22.82], [-5.42, 4.08, 23.61], [-5.38, 0.73, 23.47], [-7.15, 7.17, 23.68], [-7.16, 0.62, 23.7], [-7.25, 4.13, 23.87], [-7.17, 5.77, 24.8], [-7.24, 8.75, 24.82], [-0.0, 3.85, 6.91], [-0.0, 0.97, 6.91], [-0.0, 9.21, 7.99], [-0.0, 5.26, 7.98], [-3.59, 2.41, 7.93], [-1.8, 5.52, 8.18], [-1.8, 8.95, 8.18], [-3.59, 7.23, 8.63], [-1.8, 2.41, 8.87], [-0.0, 4.2, 9.49], [-0.0, 0.62, 9.49], [-1.8, 7.23, 9.45], [-1.8, 0.65, 9.86], [-1.8, 4.17, 9.86], [-1.8, 5.93, 10.72], [-1.8, 8.53, 10.73], [-1.8, 3.68, 11.6], [-1.8, 1.14, 11.6], [-1.8, 9.1, 12.47], [-1.8, 5.36, 12.47], [-1.8, 2.41, 12.89], [-3.59, 5.46, 12.91], [-3.59, 9.0, 12.91], [-1.8, 7.23, 13.35], [-3.59, 2.41, 13.64], [-1.8, 4.18, 14.08], [-1.8, 0.64, 14.08], [-3.59, 7.23, 14.1], [-3.59, 0.54, 14.52], [-3.59, 4.28, 14.52], [-3.59, 5.95, 15.41], [-3.59, 8.51, 15.41], [-0.0, 3.69, 16.24], [-0.0, 1.13, 16.24], [-0.0, 9.1, 17.14], [-0.0, 5.36, 17.14], [-3.59, 2.41, 17.55], [-1.8, 5.46, 17.57], [-1.8, 9.0, 17.57], [-3.59, 7.23, 18.01], [-1.8, 2.41, 18.3], [-0.0, 4.18, 18.74], [-0.0, 0.64, 18.74], [-1.8, 7.23, 18.76], [-1.8, 0.54, 19.18], [-1.8, 4.28, 19.18], [-1.85, 5.96, 20.1], [-1.78, 8.5, 20.09], [-1.78, 3.75, 20.96], [-1.75, 1.09, 20.94], [-1.81, 9.01, 21.81], [-1.84, 5.46, 21.82], [-1.79, 2.41, 22.14], [-3.61, 5.45, 22.35], [-3.58, 9.03, 22.24], [-1.81, 7.23, 22.89], [-10.77, 2.41, 22.97], [-1.77, 4.15, 23.54], [-1.77, 0.68, 23.5], [-3.61, 7.21, 23.68], [-3.59, 0.65, 23.73], [-3.6, 4.08, 23.94], [-3.6, 5.81, 24.9], [-3.65, 8.73, 24.73], [-7.18, 3.85, 6.91], [-7.18, 0.97, 6.91], [-7.18, 9.21, 7.99], [-7.18, 5.26, 7.98], [-0.0, 2.41, 7.93], [-8.98, 5.52, 8.18], [-8.98, 8.95, 8.18], [-0.0, 7.23, 8.63], [-8.98, 2.41, 8.87], [-7.18, 4.2, 9.49], [-7.18, 0.62, 9.49], [-8.98, 7.23, 9.45], [-8.98, 0.65, 9.86], [-8.98, 4.17, 9.86], [-8.98, 5.93, 10.72], [-8.98, 8.53, 10.73], [-8.98, 3.68, 11.6], [-8.98, 1.14, 11.6], [-8.98, 9.1, 12.47], [-8.98, 5.36, 12.47], [-8.98, 2.41, 12.89], [-10.77, 5.46, 12.91], [-10.77, 9.0, 12.91], [-8.98, 7.23, 13.35], [0.0, 2.41, 13.64], [-8.98, 4.18, 14.08], [-8.98, 0.64, 14.08], [0.0, 7.23, 14.1], [-10.77, 0.54, 14.52], [-10.77, 4.28, 14.52], [-10.77, 5.95, 15.41], [-10.77, 8.51, 15.41], [-7.18, 3.69, 16.24], [-7.18, 1.13, 16.24], [-7.18, 9.1, 17.14], [-7.18, 5.36, 17.14], [0.0, 2.41, 17.55], [-8.98, 5.46, 17.57], [-8.98, 9.0, 17.57], [0.0, 7.23, 18.01], [-8.98, 2.41, 18.3], [-7.18, 4.18, 18.74], [-7.18, 0.64, 18.74], [-8.98, 7.23, 18.76], [-8.98, 0.54, 19.18], [-8.98, 4.28, 19.18], [-8.95, 5.96, 20.09], [-8.97, 8.49, 20.08], [-8.99, 3.71, 20.9], [-9.02, 1.05, 20.97], [-8.96, 8.94, 21.8], [-8.94, 5.45, 21.81], [-8.96, 2.41, 22.12], [-0.01, 5.52, 22.2], [-10.76, 8.96, 22.28], [-8.96, 7.24, 22.88], [-7.19, 2.38, 22.82], [-8.98, 4.14, 23.36], [-8.97, 0.76, 23.58], [-0.03, 7.21, 23.78], [-10.75, 0.56, 23.62], [-10.74, 4.28, 23.55], [-10.68, 5.62, 24.75], [-10.5, 8.85, 24.84], [-0.64, 1.43, 39.17], [-1.81, 3.65, 37.65], [-4.48, 3.91, 37.65], [-3.37, 1.39, 37.64], [-0.53, 1.38, 35.88], [-0.53, 4.61, 35.36], [-3.22, 3.02, 34.79], [-9.95, 5.43, 33.1], [-1.87, 5.43, 33.09], [-0.53, 3.02, 33.09], [-3.16, 3.09, 31.4], [-0.49, 1.49, 30.85], [-0.47, 4.63, 29.82], [-4.49, 2.18, 28.72], [-1.81, 2.28, 28.56], [-3.3, 4.61, 28.63], [-1.67, 5.19, 26.26], [-3.41, 2.8, 26.24], [-6.02, 1.43, 39.17], [-7.19, 3.65, 37.65], [-9.86, 3.91, 37.65], [-8.76, 1.39, 37.64], [-5.91, 1.38, 35.88], [-5.91, 4.61, 35.36], [-8.6, 3.02, 34.79], [-4.56, 5.43, 33.1], [-7.26, 5.43, 33.09], [-5.91, 3.02, 33.09], [-8.63, 3.05, 31.36], [-5.94, 1.45, 30.9], [-5.94, 4.66, 30.11], [-9.85, 2.21, 28.48], [-7.16, 2.24, 28.62], [-8.52, 4.61, 28.51], [-5.67, 4.76, 26.45], [-8.0, 2.88, 26.19], [-3.33, 6.25, 39.17], [-4.5, 8.47, 37.65], [-7.17, 8.73, 37.65], [-6.06, 6.21, 37.64], [-3.22, 6.2, 35.88], [-3.22, 9.43, 35.36], [-5.91, 7.84, 34.79], [-1.87, 0.61, 33.1], [-4.57, 0.61, 33.09], [-3.22, 7.84, 33.09], [-5.94, 7.83, 31.41], [-3.25, 6.28, 30.84], [-3.18, 9.5, 30.31], [-7.3, 7.1, 28.65], [-4.61, 7.04, 28.52], [-5.87, 9.46, 28.76], [-3.28, 9.46, 26.86], [-6.02, 8.02, 26.49], [-8.72, 6.25, 39.17], [-9.88, 8.47, 37.65], [-1.79, 8.73, 37.65], [-0.68, 6.21, 37.64], [-8.6, 6.2, 35.88], [-8.61, 9.43, 35.36], [-0.53, 7.84, 34.79], [-7.25, 0.61, 33.1], [-9.95, 0.61, 33.09], [-8.6, 7.84, 33.09], [-0.49, 7.75, 31.4], [-8.62, 6.2, 30.82], [-8.61, 9.5, 30.14], [-1.92, 7.11, 28.61], [-9.98, 7.08, 28.62], [-0.51, 9.51, 28.69], [-8.75, 9.64, 26.49], [-0.75, 7.98, 26.43]], "relaxed_positions_A": [[-3.59, 3.85, 6.91], [-3.59, 0.97, 6.91], [-3.59, 9.21, 7.99], [-3.59, 5.26, 7.98], [-7.18, 2.41, 7.93], [-5.39, 5.52, 8.18], [-5.39, 8.95, 8.18], [-7.18, 7.23, 8.63], [-5.39, 2.41, 8.87], [-3.59, 4.2, 9.49], [-3.59, 0.62, 9.49], [-5.39, 7.23, 9.45], [-5.39, 0.65, 9.86], [-5.39, 4.17, 9.86], [-5.39, 5.93, 10.72], [-5.39, 8.53, 10.73], [-5.39, 3.68, 11.6], [-5.39, 1.14, 11.6], [-5.39, 9.1, 12.47], [-5.39, 5.36, 12.47], [-5.39, 2.41, 12.89], [-7.18, 5.46, 12.91], [-7.18, 9.0, 12.91], [-5.39, 7.23, 13.35], [-7.18, 2.41, 13.64], [-5.39, 4.18, 14.08], [-5.39, 0.64, 14.08], [-7.18, 7.23, 14.1], [-7.18, 0.54, 14.52], [-7.18, 4.28, 14.52], [-7.18, 5.95, 15.41], [-7.18, 8.51, 15.41], [-3.59, 3.69, 16.24], [-3.59, 1.13, 16.24], [-3.59, 9.1, 17.14], [-3.59, 5.36, 17.14], [-7.18, 2.41, 17.55], [-5.39, 5.46, 17.57], [-5.39, 9.0, 17.57], [-7.18, 7.23, 18.01], [-5.39, 2.41, 18.3], [-3.59, 4.18, 18.74], [-3.59, 0.64, 18.74], [-5.39, 7.23, 18.76], [-5.39, 0.54, 19.18], [-5.39, 4.28, 19.18], [-5.3, 5.96, 20.07], [-5.37, 8.51, 20.08], [-5.44, 3.74, 20.93], [-5.39, 1.12, 20.91], [-5.35, 9.05, 21.81], [-5.39, 5.42, 21.83], [-5.41, 2.43, 22.17], [-7.14, 5.75, 22.11], [-7.15, 8.99, 22.22], [-5.31, 7.27, 22.84], [-3.59, 2.4, 22.84], [-5.5, 4.07, 23.52], [-5.38, 0.69, 23.45], [-7.14, 7.11, 23.59], [-7.16, 0.51, 23.67], [-7.31, 3.94, 24.16], [-7.13, 5.73, 24.76], [-7.27, 8.71, 24.79], [-0.0, 3.85, 6.91], [-0.0, 0.97, 6.91], [-0.0, 9.21, 7.99], [-0.0, 5.26, 7.98], [-3.59, 2.41, 7.93], [-1.8, 5.52, 8.18], [-1.8, 8.95, 8.18], [-3.59, 7.23, 8.63], [-1.8, 2.41, 8.87], [-0.0, 4.2, 9.49], [-0.0, 0.62, 9.49], [-1.8, 7.23, 9.45], [-1.8, 0.65, 9.86], [-1.8, 4.17, 9.86], [-1.8, 5.93, 10.72], [-1.8, 8.53, 10.73], [-1.8, 3.68, 11.6], [-1.8, 1.14, 11.6], [-1.8, 9.1, 12.47], [-1.8, 5.36, 12.47], [-1.8, 2.41, 12.89], [-3.59, 5.46, 12.91], [-3.59, 9.0, 12.91], [-1.8, 7.23, 13.35], [-3.59, 2.41, 13.64], [-1.8, 4.18, 14.08], [-1.8, 0.64, 14.08], [-3.59, 7.23, 14.1], [-3.59, 0.54, 14.52], [-3.59, 4.28, 14.52], [-3.59, 5.95, 15.41], [-3.59, 8.51, 15.41], [0.0, 3.69, 16.24], [0.0, 1.13, 16.24], [0.0, 9.1, 17.14], [0.0, 5.36, 17.14], [-3.59, 2.41, 17.55], [-1.8, 5.46, 17.57], [-1.8, 9.0, 17.57], [-3.59, 7.23, 18.01], [-1.8, 2.41, 18.3], [0.0, 4.18, 18.74], [0.0, 0.64, 18.74], [-1.8, 7.23, 18.76], [-1.8, 0.54, 19.18], [-1.8, 4.28, 19.18], [-1.85, 5.96, 20.09], [-1.8, 8.51, 20.08], [-1.79, 3.73, 20.93], [-1.75, 1.11, 20.93], [-1.8, 9.04, 21.8], [-1.84, 5.43, 21.84], [-1.8, 2.42, 22.19], [-3.62, 5.38, 22.37], [-3.56, 9.07, 22.24], [-1.81, 7.2, 22.88], [-10.72, 2.43, 22.98], [-1.76, 4.13, 23.53], [-1.76, 0.73, 23.51], [-3.59, 7.2, 23.71], [-3.58, 0.63, 23.75], [-3.65, 4.1, 23.94], [-3.63, 5.78, 24.93], [-3.6, 8.71, 24.75], [-7.18, 3.85, 6.91], [-7.18, 0.97, 6.91], [-7.18, 9.21, 7.99], [-7.18, 5.26, 7.98], [-0.0, 2.41, 7.93], [-8.98, 5.52, 8.18], [-8.98, 8.95, 8.18], [-0.0, 7.23, 8.63], [-8.98, 2.41, 8.87], [-7.18, 4.2, 9.49], [-7.18, 0.62, 9.49], [-8.98, 7.23, 9.45], [-8.98, 0.65, 9.86], [-8.98, 4.17, 9.86], [-8.98, 5.93, 10.72], [-8.98, 8.53, 10.73], [-8.98, 3.68, 11.6], [-8.98, 1.14, 11.6], [-8.98, 9.1, 12.47], [-8.98, 5.36, 12.47], [-8.98, 2.41, 12.89], [-10.77, 5.46, 12.91], [-10.77, 9.0, 12.91], [-8.98, 7.23, 13.35], [0.0, 2.41, 13.64], [-8.98, 4.18, 14.08], [-8.98, 0.64, 14.08], [0.0, 7.23, 14.1], [-10.77, 0.54, 14.52], [-10.77, 4.28, 14.52], [-10.77, 5.95, 15.41], [-10.77, 8.51, 15.41], [-7.18, 3.69, 16.24], [-7.18, 1.13, 16.24], [-7.18, 9.1, 17.14], [-7.18, 5.36, 17.14], [0.0, 2.41, 17.55], [-8.98, 5.46, 17.57], [-8.98, 9.0, 17.57], [0.0, 7.23, 18.01], [-8.98, 2.41, 18.3], [-7.18, 4.18, 18.74], [-7.18, 0.64, 18.74], [-8.98, 7.23, 18.76], [-8.98, 0.54, 19.18], [-8.98, 4.28, 19.18], [-9.0, 5.96, 20.06], [-8.98, 8.49, 20.09], [-8.93, 3.71, 20.88], [-9.01, 1.09, 20.9], [-8.97, 8.98, 21.83], [-8.92, 5.47, 21.81], [-8.93, 2.4, 22.12], [-0.01, 5.47, 22.18], [-10.8, 8.97, 22.26], [-9.0, 7.25, 22.88], [-7.2, 2.3, 22.89], [-8.89, 4.19, 23.3], [-8.96, 0.67, 23.39], [-0.04, 7.22, 23.8], [-10.74, 0.55, 23.63], [-10.69, 4.29, 23.56], [-10.66, 5.6, 24.76], [-10.44, 8.88, 24.84], [-0.65, 1.46, 39.11], [-1.82, 3.68, 37.58], [-4.49, 3.94, 37.58], [-3.38, 1.42, 37.57], [-0.54, 1.4, 35.81], [-0.54, 4.63, 35.29], [-3.23, 3.05, 34.72], [-9.96, 5.46, 33.03], [-1.88, 5.46, 33.02], [-0.54, 3.05, 33.02], [-3.18, 3.1, 31.36], [-0.52, 1.51, 30.77], [-0.49, 4.65, 29.87], [-4.56, 2.23, 28.68], [-1.87, 2.29, 28.52], [-3.32, 4.63, 28.63], [-1.65, 5.14, 26.25], [-3.48, 2.82, 26.24], [-6.03, 1.46, 39.11], [-7.2, 3.68, 37.58], [-9.87, 3.94, 37.58], [-8.77, 1.42, 37.57], [-5.92, 1.4, 35.81], [-5.92, 4.63, 35.29], [-8.61, 3.05, 34.72], [-4.57, 5.46, 33.03], [-7.27, 5.46, 33.02], [-5.92, 3.05, 33.02], [-8.64, 3.08, 31.34], [-5.92, 1.45, 30.85], [-5.95, 4.67, 30.15], [-9.9, 2.2, 28.42], [-7.23, 2.23, 28.67], [-8.55, 4.62, 28.54], [-5.67, 4.93, 26.54], [-8.12, 2.89, 26.29], [-3.34, 6.28, 39.11], [-4.51, 8.5, 37.58], [-7.18, 8.76, 37.58], [-6.08, 6.24, 37.57], [-3.23, 6.22, 35.81], [-3.23, 9.45, 35.29], [-5.92, 7.87, 34.72], [-1.88, 0.64, 33.03], [-4.58, 0.64, 33.02], [-3.23, 7.87, 33.02], [-5.94, 7.85, 31.35], [-3.24, 6.32, 30.79], [-3.2, 9.52, 30.3], [-7.29, 7.11, 28.61], [-4.61, 7.07, 28.54], [-5.89, 9.47, 28.71], [-3.29, 9.45, 26.92], [-6.0, 8.03, 26.44], [-8.73, 6.28, 39.11], [-9.89, 8.5, 37.58], [-1.8, 8.76, 37.58], [-0.69, 6.24, 37.57], [-8.62, 6.22, 35.81], [-8.62, 9.45, 35.29], [-0.54, 7.87, 34.72], [-7.26, 0.64, 33.03], [-9.96, 0.64, 33.02], [-8.62, 7.87, 33.02], [-0.51, 7.78, 31.35], [-8.61, 6.26, 30.77], [-8.65, 9.54, 30.17], [-1.92, 7.07, 28.56], [-9.97, 7.13, 28.61], [-0.58, 9.5, 28.63], [-8.7, 9.52, 26.59], [-0.71, 7.96, 26.41]], "largest_force_eV_per_A": 0.06}, "notes_on_the_results": {"warnings": ["The Fermi level has reached r²SCAN's own conduction band, whose carriers hold it back, so the barriers are less sure. The edges are read just behind the relaxed atoms.", "The joined cell has rearranged, moving an atom of Pr in PrPt₂ by 1.4 Å, and another search could end elsewhere."]}, "run_times": ["structure search with the learned potential PET-MAD and D3 (264 atoms): 1,568 s on 16 vCPUs (AMD EPYC).", "r²SCAN+rVV10 potentials and edges of a bulk crystal in our DFT code (16 atoms): 7 s on 16 vCPUs (AMD EPYC).", "HSE06 band edges of a bulk crystal in our DFT code (16 atoms): 11 s on 16 vCPUs (AMD EPYC).", "r²SCAN+rVV10 relaxation of a slab in our DFT code, 5 runs (72 to 264 atoms): 99 to 1,262 s each on 16 vCPUs (AMD EPYC, Intel Xeon).", "r²SCAN+rVV10 single point of a slab in our DFT code, 3 runs (264 atoms): 427 to 617 s each on 60 vCPUs (Intel Xeon).", "r²SCAN+rVV10 single point of a slab in our DFT code, 2 runs (72 to 192 atoms): 215 to 382 s each on 16 vCPUs (AMD EPYC, Intel Xeon).", "r²SCAN+rVV10 relaxation of a slab in our DFT code, 2 runs (72 atoms): 412 to 1,002 s each on 16 vCPUs (AMD EPYC, Intel Xeon).", "r²SCAN+rVV10 single point of a slab in our DFT code, 2 runs (72 atoms): 548 to 763 s each on 16 vCPUs (Intel Xeon)."]}